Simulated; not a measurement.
{"formula": "Ca3YRhO6", "space_group": "R-3c", "property": "elastic stiffness", "method": {"name": "r²SCAN, from the stresses under strains of about 1% with the atoms relaxed, at 0 K", "program": "dft", "known_error": "In our tests of r²SCAN on semiconductors and insulators without moments, the bulk modulus was typically 6% from the measured one (167 crystals), and the shear modulus 4%, mostly too high (57)."}, "notes": ["The constants are the independent ones, in Voigt's notation, with x along a and y in the plane of a and b.", "The first three moduli are a polycrystal's, as Hill's means of Reuss's and Voigt's bounds, and they give the sound speeds and the Debye temperature. The hydrostatic bulk modulus is a single crystal's, in the limit of zero pressure. The minimum conductivity is Cahill's estimate of what vibrations alone would carry in the same solid fully disordered, at high temperature, and isn't the crystal's.", "An elastically stable crystal can still have unstable vibrations.", "The remaining notes are on the crystal's structure and ground state.", "In our tests on compounds of Rh, Ir, Pd, Pt or Au with oxygen or a halogen, the gap in r²SCAN was typically 30 to 50% narrower than HSE06's, which may itself be too wide."], "values": {"bulk_modulus_GPa": 127, "shear_modulus_GPa": 57.7, "young_modulus_GPa": 150, "poisson_ratio": 0.3, "elastically_stable": true, "elastic_constants_GPa": {"C11": 177, "C12": 92.6, "C13": 83.0, "C33": 289, "C44": 71.8, "C14": 17.1}, "density_g_per_cm3": 4.85, "hydrostatic_bulk_modulus_GPa": 124, "bulk_modulus_bounds_GPa": [124, 129], "shear_modulus_bounds_GPa": [52.5, 62.8], "universal_anisotropy_index": 1.0, "bulk_over_shear_modulus": 2.2, "young_moduli_along_x_y_z_GPa": [114, 114, 238], "linear_compressibilities_along_x_y_z_per_TPa": [3.21, 3.21, 1.62], "longitudinal_sound_speed_km_per_s": 6.48, "transverse_sound_speed_km_per_s": 3.45, "mean_sound_speed_km_per_s": 3.85, "debye_temperature_K": 492, "minimum_lattice_thermal_conductivity_W_per_m_K": 1.4}, "structure": {"cell": {"a": 9.339, "c": 11.086}, "sites": [["Ca", "18e", 0.3682, 0, 0.25], ["Y", "6a", 0, 0, 0.25], ["Rh", "6b", 0, 0, 0], ["O", "36f", 0.0281, 0.1894, 0.3892]], "relaxed_in": "r²SCAN", "starting_structure": "a guess, made by putting other elements into a known structure and scaling its cell"}, "ground_state": {"method": "r²SCAN", "program": "dft", "energy_above_hull_meV_per_atom": 37, "magnetic_order": "none"}, "run_times": {"this_property": ["r²SCAN relaxation in a fixed cell for the elastic constants, 5 runs (22 atoms, 80 k-points): from 8 s (2 steps) to 20 s (4 steps) on 16 vCPUs (AMD EPYC), summing to 80 s."]}}